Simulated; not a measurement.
{"material": "Im-3m W(111) on R-3 ZnTiO₃(0001)", "family": "metals on semiconductors and insulators", "design": {"substrate": "ZnTiO3", "film": "W", "fit": 1}, "method": "One abrupt interface between two stoichiometric slabs in vacuum, at 0 K, with the film strained to the substrate. Indices are on the axes of each space group's standard setting. Each crystal was relaxed beforehand in r²SCAN+rVV10 in VASP. The learned potential PET-MAD ranked its faces and endings, and with D3 chose the arrangement, and but for magnetic metals and some other magnets set the film's thinning and inner displacements and each slab's far face, which DFT holds as they are. r²SCAN+rVV10 in our DFT code (PAW, 480 eV, dipole correction) relaxed up to 6 Å on each side of the interface, and the same atoms of each slab alone, for up to three pairs of endings. The values are those of the pair with the highest work of separation less the cost of its two cuts, which is the potential's less what the bare slabs gain in DFT. Band edges are those of the unstrained bulk crystals in HSE06, plus any spin–orbit shift from r²SCAN in VASP, lined up by the atoms' potentials in each slab's middle, and followed to the interface along any field there.", "check_against_measurements": {"summary": "The barriers were compared with published measurements on 249 pairs, whatever face was measured and with a pair's two barriers related by its measured gap, and were 0.45 eV off for electrons and 0.53 for holes (root mean square), with the largest misses on wide gaps. Their differences between two substrates under one metal beat predicting none, though for electrons only narrowly without the gaps of over 5 eV, but those between two metals on one substrate didn't: they were 0.44 eV off against 0.38, though 70% of those measured at 0.2 eV or more had the right sign. The works were compared with those of 62 pairs, mostly from liquid drops on ceramics or glass and then raised by 28% (the median by which the solid metals' calculated surface energies exceed their liquids' measured surface tensions), and were 0.76 J/m² too high on average, most of all on nitrides, SiC and diamond, and their differences were worse than predicting none (1.04 against 0.54 J/m²). The dipole is unchecked. Where two metals' barriers were calculated to differ by 0.65 eV or more, the measured difference was typically a third of that, so a ranking of metals is the calculation's, and may not hold in real contacts. The 25 electron barriers that were calculated at 0.6 eV or less, with 1.5 eV or more for holes, were 0.5 eV too low on average. About a fifth of the library was added after this comparison: most of its magnets, ordered alloys and semimetals, every crystal of over 24 atoms, and those with Pr, Nd or a noble gas. Eleven electron barriers with those metals, seven of them Cr's, were then 0.77 eV off, or 0.43 without Cr on BN, which was 2.2 eV too low. Three more were stopped unfinished.", "properties": {"electron barrier": {"bar": "missed, with an error in a change of substrate of 0.63 eV, against a bar of 0.40 and 1.31 for predicting no change", "least_change_taken_as_resolved": "0.65 eV"}, "hole barrier": {"bar": "missed, with an error in a change of substrate of 0.80 eV, against a bar of 0.40 and 1.71 for predicting no change", "least_change_taken_as_resolved": "0.8 eV"}}, "failed": {"a barrier's change between two metals on one substrate": "an error of 0.44 eV, against a bar of 0.40 and 0.38 for predicting no change", "work of separation": "an error in a change of 1.04 J/m², against a bar of 0.45 and 0.54 for predicting no change"}}, "known_limit": "Against measurements of liquid metals on crystals with a gap, this method's works of separation did worse than predicting no change. They are those of ideal, clean faces, and can be many times the measured ones, above all on diamond, SiC and nitrides. Our DFT code often warns that a k-mesh, which is shifted off Γ, lacks the crystal's symmetry. For 107 bulk crystals with that warning, the HSE06 gaps were within 0.1 eV of VASP's. Its effect on the slabs is untested.", "warnings": ["Nothing tests how far the two crystals would react in time, or whether this interface could be grown. Other faces, endings or oxygen contents can give very different values."], "caution": "Some of these results are doubtful; see the notes after them.", "substrate": {"formula": "ZnTiO3", "space_group": "R-3", "lattice_lengths_A": [5.069, 5.069, 13.822], "face": "(0001)", "cells_in_the_ending": 1, "outer_planes_before_relaxing": "Zn, O₃ at 0.8 Å, Ti at 1.6 Å, Ti at 2.2 Å", "on_the_relaxed_bare_face": "each element's outermost atom lies at a depth of 0.0 Å for Zn, 0.2 Å for O and 1.1 Å for Ti", "hse06_gap_eV": 4.76, "r2scan_rvv10_gap_without_spin_orbit_coupling_eV": 3.45, "spin_orbit_coupling_included": true, "bare_ionisation_energy_eV": 7.42, "bare_electron_affinity_eV": 2.66}, "film": {"formula": "W", "space_group": "Im-3m", "lattice_lengths_A": [3.159, 3.159, 3.159], "face": "(111)", "cells_in_the_ending": 1, "outer_planes_before_relaxing": "W, W at 0.9 Å, W at 1.8 Å, W at 2.7 Å", "note": "The lattice lengths are the unstrained crystal's, and the bare levels the strained film's.", "bare_work_function_eV": 4.29}, "fit": "4 cells of W(111) on 3 of ZnTiO₃(0001), with [01-1] along [10-10], in 66.8 Å² and 172 atoms; the film is strained by −1.7% and −1.7% in the plane and +1.6% along its normal", "values": {"electron_barrier_eV": 1.07, "hole_barrier_eV": 3.69, "work_of_separation_J_per_m2": 2.44, "shortest_distance_across_A": 1.98, "interface_dipole_eV": 0.57}, "standard_errors": {}, "definitions": {"electron_barrier_eV": "The substrate's conduction edge less the Fermi level.", "hole_barrier_eV": "The Fermi level less the substrate's valence edge.", "work_of_separation_J_per_m2": "The energy to part the interface into two relaxed slabs, with the film still strained.", "shortest_distance_across_A": "The shortest distance between an atom of the substrate and one of the film.", "interface_dipole_eV": "How far joining raises the film's levels against the substrate's, from where a common vacuum level puts them."}, "search": ["the learned potential PET-MAD, with D3's dispersion, relaxed 32 placings, and has a work of separation of 2.39 J/m² for this one", "ZnTiO₃ ends, before relaxing and in one cell of its face, in Zn, O₃ at 0.8 Å, Ti at 1.6 Å, Ti at 2.2 Å"], "other_endings": [], "bonding": "shortest distance across 1.98 Å (W–O, the film's atom first); contacts within 1.17 times their covalent radii and 0.7 Å of both atoms' shortest: W–O 6.0 per nm² at 1.98–2.17 Å, W–Zn 18.0 per nm² at 2.55–3.16 Å", "structure": {"cell_A": [[0.0, 8.78, 0.0], [-7.604, -4.39, 0.0], [0.0, 0.0, 43.2]], "symbols": "Zn O O O Ti Ti O O O Zn Zn O O O Ti Ti O O O Zn Zn O O O Ti Ti O O O Zn Zn O O O Ti Ti O O O Zn Zn O O O Ti Ti O O O Zn Zn O O O Ti Ti O O O Zn Zn O O O Ti Ti O O O Zn Zn O O O Ti Ti O O O Zn Zn O O O Ti Ti O O O Zn Zn O O O Ti Ti O O O Zn Zn O O O Ti Ti O O O Zn Zn O O O Ti Ti O O O Zn W W W W W W W W W W W W W W W W W W W W W W W W W W W W W W W W W W W W W W W W W W W W W W W W W W W W", "substrate_atoms": 120, "positions_from_the_learned_potential_A": [[-5.07, -0.0, 7.03], [-1.86, 0.05, 7.26], [-1.65, 2.76, 7.26], [-4.1, 1.58, 7.26], [-5.07, 2.92, 8.09], [-2.54, 1.46, 8.57], [-5.79, 4.33, 9.44], [-5.93, 1.6, 9.44], [-3.49, 2.84, 9.44], [-5.07, -0.0, 10.3], [-5.07, 2.93, 11.02], [-1.83, 3.0, 11.86], [-4.22, 1.3, 11.86], [-1.55, 0.09, 11.86], [-2.53, 1.46, 12.68], [-5.07, -0.0, 13.24], [-3.23, 2.85, 14.05], [-3.39, 0.16, 14.05], [-0.98, 1.38, 14.05], [-5.07, 2.93, 14.89], [-2.53, 1.46, 15.64], [-4.37, 1.54, 16.47], [-4.22, 4.23, 16.47], [-6.62, 3.01, 16.47], [-5.07, -0.0, 17.28], [-5.07, 2.93, 17.85], [-5.77, 1.39, 18.66], [-3.39, 3.09, 18.66], [-6.05, 4.3, 18.66], [-2.52, 1.47, 19.43], [-5.09, 0.04, 20.2], [-1.8, 0.08, 21.08], [-1.69, 2.75, 21.06], [-4.15, 1.56, 21.1], [-4.99, 2.98, 22.0], [-2.61, 1.39, 22.38], [-5.68, 4.46, 23.45], [-5.92, 1.46, 23.51], [-3.49, 2.84, 23.2], [-3.88, -1.53, 24.63], [-0.0, -0.0, 7.03], [-4.39, 4.44, 7.26], [-4.19, -1.63, 7.26], [-6.64, -2.81, 7.26], [-0.0, 2.92, 8.09], [-5.07, 5.85, 8.57], [-0.72, 4.33, 9.44], [-0.86, 1.6, 9.44], [-6.03, -1.55, 9.44], [-0.0, 8.78, 10.3], [-0.0, 2.93, 11.02], [-4.37, -1.39, 11.86], [-6.75, -3.09, 11.86], [-4.09, 4.48, 11.86], [-5.07, -2.93, 12.68], [-0.0, 0.0, 13.24], [-5.77, -1.54, 14.05], [-5.92, 4.55, 14.05], [-3.52, 5.77, 14.05], [-7.6, -1.46, 14.89], [-5.07, -2.93, 15.64], [-6.9, -2.85, 16.47], [-6.75, -0.16, 16.47], [-1.55, 3.01, 16.47], [-0.0, 0.0, 17.28], [-7.6, -1.46, 17.85], [-0.7, 1.39, 18.66], [-5.92, -1.3, 18.66], [-0.98, 4.3, 18.66], [-5.07, 5.85, 19.36], [-7.59, 4.35, 20.21], [-4.39, 4.42, 21.06], [-4.22, -1.61, 20.96], [-6.71, -2.86, 21.06], [-0.05, 3.0, 21.95], [-5.2, -2.8, 22.24], [-0.77, 4.34, 23.18], [-0.97, 1.73, 23.44], [-6.06, -1.55, 23.16], [-7.58, -4.11, 24.36], [-2.54, 4.39, 7.03], [-6.93, 0.05, 7.26], [-6.72, 2.76, 7.26], [-1.57, 5.97, 7.26], [-2.54, 7.31, 8.09], [-0.0, 5.85, 8.57], [-3.25, -0.06, 9.44], [-3.4, 5.99, 9.44], [-0.96, 7.23, 9.44], [-2.54, 4.39, 10.3], [-2.54, 7.32, 11.02], [-6.9, 3.0, 11.86], [-1.68, 5.69, 11.86], [-6.62, 0.09, 11.86], [-0.0, 5.85, 12.68], [-2.53, 4.39, 13.24], [-0.7, 7.24, 14.05], [-0.85, 4.55, 14.05], [-6.05, 1.38, 14.05], [-2.53, 7.32, 14.89], [-0.0, 5.85, 15.64], [-1.83, 5.93, 16.47], [-1.68, -0.16, 16.47], [-4.09, -1.38, 16.47], [-2.53, 4.39, 17.28], [-2.53, -1.46, 17.85], [-3.23, 5.78, 18.66], [-0.85, 7.48, 18.66], [-3.52, -0.09, 18.66], [-0.02, 5.84, 19.46], [-2.52, 4.39, 20.22], [-6.9, 0.11, 21.08], [-6.74, 2.81, 21.27], [-1.53, 5.97, 21.08], [-2.57, -1.47, 21.83], [-7.5, 1.45, 22.47], [-3.26, -0.1, 23.19], [-3.45, 6.06, 23.09], [-0.95, 7.16, 23.47], [-2.61, 4.47, 23.84], [-1.3, 7.05, 36.17], [-0.03, 0.46, 35.42], [-2.57, 0.46, 34.6], [-5.1, 0.46, 33.64], [-0.03, 0.46, 32.71], [-2.57, 0.46, 31.78], [-1.3, 7.05, 30.85], [-0.04, 0.47, 29.93], [-2.57, 0.46, 28.98], [-1.31, 7.05, 28.13], [-0.05, 0.47, 27.13], [-2.57, 0.44, 26.23], [-1.26, 6.95, 25.42], [-5.1, 0.46, 36.17], [-3.83, 2.66, 35.42], [-6.37, 2.66, 34.6], [-1.3, 7.05, 33.64], [-3.84, 2.66, 32.71], [-6.37, 2.66, 31.78], [-5.11, 0.46, 30.85], [-3.83, 2.65, 29.92], [-6.37, 2.65, 29.02], [-5.11, 0.46, 28.05], [-3.83, 2.63, 27.12], [-6.39, 2.68, 26.36], [-5.27, 0.67, 25.24], [-1.3, 2.66, 36.17], [-0.03, 4.85, 35.42], [-2.57, 4.85, 34.6], [-5.1, 4.85, 33.64], [-0.03, 4.85, 32.71], [-2.57, 4.85, 31.78], [-1.3, 2.66, 30.85], [-0.03, 4.84, 29.93], [-2.56, 4.84, 29.05], [-1.29, 2.64, 28.06], [-0.02, 4.83, 27.13], [-2.56, 4.83, 26.36], [-1.25, 2.61, 25.34], [-5.1, 4.85, 36.17], [-3.83, -1.73, 35.42], [-6.37, -1.74, 34.6], [-1.3, 2.66, 33.64], [-3.84, -1.74, 32.71], [-6.37, -1.73, 31.78], [-5.11, 4.85, 30.85], [-3.84, -1.73, 29.94], [-6.37, -1.73, 28.97], [-5.11, 4.86, 28.11], [-3.83, -1.74, 27.19], [-6.34, -1.73, 26.18], [-5.07, 4.73, 25.4]], "relaxed_positions_A": [[-5.07, -0.0, 7.03], [-1.86, 0.05, 7.26], [-1.65, 2.76, 7.26], [-4.1, 1.58, 7.26], [-5.07, 2.92, 8.09], [-2.54, 1.46, 8.57], [-5.79, 4.33, 9.44], [-5.93, 1.6, 9.44], [-3.49, 2.84, 9.44], [-5.07, -0.0, 10.3], [-5.07, 2.93, 11.02], [-1.83, 3.0, 11.86], [-4.22, 1.3, 11.86], [-1.55, 0.09, 11.86], [-2.53, 1.46, 12.68], [-5.07, 0.0, 13.24], [-3.23, 2.85, 14.05], [-3.39, 0.16, 14.05], [-0.98, 1.38, 14.05], [-5.07, 2.93, 14.89], [-2.53, 1.46, 15.64], [-4.37, 1.54, 16.47], [-4.22, 4.23, 16.47], [-6.62, 3.01, 16.47], [-5.07, 0.0, 17.28], [-5.07, 2.93, 17.85], [-5.77, 1.39, 18.66], [-3.39, 3.09, 18.66], [-6.05, 4.3, 18.66], [-2.51, 1.47, 19.48], [-5.09, 0.04, 20.24], [-1.8, 0.06, 21.08], [-1.67, 2.73, 21.05], [-4.13, 1.56, 21.1], [-4.99, 2.95, 22.04], [-2.58, 1.39, 22.39], [-5.64, 4.46, 23.46], [-5.89, 1.48, 23.48], [-3.46, 2.83, 23.19], [-3.91, -1.47, 24.64], [-0.0, -0.0, 7.03], [-4.39, 4.44, 7.26], [-4.19, -1.63, 7.26], [-6.64, -2.81, 7.26], [-0.0, 2.92, 8.09], [-5.07, 5.85, 8.57], [-0.72, 4.33, 9.44], [-0.86, 1.6, 9.44], [-6.03, -1.55, 9.44], [-0.0, 8.78, 10.3], [-0.0, 2.93, 11.02], [-4.37, -1.39, 11.86], [-6.75, -3.09, 11.86], [-4.09, 4.48, 11.86], [-5.07, -2.93, 12.68], [0.0, 0.0, 13.24], [-5.77, -1.54, 14.05], [-5.92, 4.55, 14.05], [-3.52, 5.77, 14.05], [-7.6, -1.46, 14.89], [-5.07, -2.93, 15.64], [-6.9, -2.85, 16.47], [-6.75, -0.16, 16.47], [-1.55, 3.01, 16.47], [0.0, 0.0, 17.28], [-7.6, -1.46, 17.85], [-0.7, 1.39, 18.66], [-5.92, -1.3, 18.66], [-0.98, 4.3, 18.66], [-5.07, 5.85, 19.41], [-7.59, 4.34, 20.25], [-4.4, 4.41, 21.06], [-4.22, -1.62, 20.95], [-6.7, -2.87, 21.06], [-0.04, 2.99, 21.99], [-5.21, -2.84, 22.26], [-0.76, 4.32, 23.2], [-0.98, 1.75, 23.44], [-6.07, -1.57, 23.17], [-7.58, -4.02, 24.49], [-2.54, 4.39, 7.03], [-6.93, 0.05, 7.26], [-6.72, 2.76, 7.26], [-1.57, 5.97, 7.26], [-2.54, 7.31, 8.09], [-0.0, 5.85, 8.57], [-3.25, -0.06, 9.44], [-3.4, 5.99, 9.44], [-0.96, 7.23, 9.44], [-2.54, 4.39, 10.3], [-2.54, 7.32, 11.02], [-6.9, 3.0, 11.86], [-1.68, 5.69, 11.86], [-6.62, 0.09, 11.86], [0.0, 5.85, 12.68], [-2.53, 4.39, 13.24], [-0.7, 7.24, 14.05], [-0.85, 4.55, 14.05], [-6.05, 1.38, 14.05], [-2.53, 7.32, 14.89], [0.0, 5.85, 15.64], [-1.83, 5.93, 16.47], [-1.68, -0.16, 16.47], [-4.09, -1.38, 16.47], [-2.53, 4.39, 17.28], [-2.53, -1.46, 17.85], [-3.23, 5.78, 18.66], [-0.85, 7.48, 18.66], [-3.52, -0.09, 18.66], [-0.02, 5.84, 19.52], [-2.53, 4.37, 20.27], [-6.9, 0.09, 21.1], [-6.74, 2.79, 21.26], [-1.54, 5.96, 21.09], [-2.58, -1.48, 21.84], [-7.49, 1.44, 22.5], [-3.23, -0.11, 23.19], [-3.47, 6.07, 23.09], [-0.95, 7.1, 23.49], [-2.62, 4.5, 23.84], [-1.31, 7.08, 36.2], [-0.04, 0.5, 35.46], [-2.58, 0.5, 34.64], [-5.12, 0.5, 33.67], [-0.05, 0.5, 32.74], [-2.58, 0.5, 31.81], [-1.32, 7.08, 30.88], [-0.05, 0.5, 29.95], [-2.59, 0.5, 29.01], [-1.33, 7.07, 28.15], [-0.07, 0.5, 27.18], [-2.6, 0.48, 26.26], [-1.27, 6.98, 25.43], [-5.11, 0.5, 36.2], [-3.85, 2.69, 35.46], [-6.38, 2.69, 34.64], [-1.31, 7.08, 33.67], [-3.85, 2.69, 32.74], [-6.39, 2.69, 31.81], [-5.12, 0.5, 30.88], [-3.85, 2.68, 29.94], [-6.39, 2.68, 29.05], [-5.12, 0.49, 28.1], [-3.85, 2.66, 27.15], [-6.41, 2.71, 26.39], [-5.29, 0.72, 25.27], [-1.31, 2.69, 36.2], [-0.04, 4.89, 35.46], [-2.58, 4.89, 34.64], [-5.12, 4.89, 33.67], [-0.05, 4.89, 32.74], [-2.58, 4.89, 31.81], [-1.32, 2.69, 30.88], [-0.05, 4.88, 29.95], [-2.58, 4.88, 29.07], [-1.31, 2.69, 28.09], [-0.05, 4.86, 27.15], [-2.58, 4.87, 26.36], [-1.3, 2.68, 25.37], [-5.11, 4.89, 36.2], [-3.85, -1.7, 35.46], [-6.38, -1.7, 34.64], [-1.31, 2.69, 33.67], [-3.85, -1.7, 32.74], [-6.39, -1.7, 31.81], [-5.12, 4.89, 30.88], [-3.86, -1.69, 29.96], [-6.4, -1.7, 29.0], [-5.11, 4.89, 28.13], [-3.87, -1.7, 27.2], [-6.36, -1.7, 26.22], [-5.08, 4.75, 25.42]], "largest_force_eV_per_A": 0.032}, "notes_on_the_results": {"warnings": ["The joined cell has rearranged, moving an atom of Zn in ZnTiO₃ by 1.9 Å, and another search could end elsewhere."]}, "run_times": ["structure search with the learned potential PET-MAD and D3 (172 atoms): 353 s on 16 vCPUs (AMD EPYC).", "r²SCAN+rVV10 potentials and edges of a bulk crystal in our DFT code (10 atoms): 10 s on 16 vCPUs (AMD EPYC).", "HSE06 band edges of a bulk crystal in our DFT code (10 atoms): 10 s on 16 vCPUs (AMD EPYC).", "r²SCAN+rVV10 relaxation of a slab in our DFT code, 3 runs (52 to 172 atoms): 89 to 393 s each on 16 vCPUs (Intel Xeon).", "r²SCAN+rVV10 single point of a slab in our DFT code, 3 runs (52 to 172 atoms): 31 to 735 s each on 16 vCPUs (Intel Xeon)."]}